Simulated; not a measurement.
{"film": "amorphous Ga₂O₃", "defect": "a doubly ionised oxygen vacancy", "series": "Oxygen vacancies in whole cells of amorphous In–Ga–Zn oxides, from film to film", "method": "Plane-wave PAW DFT in our DFT code, at the one k-point (¼, ¼, ¼) and at the film's own fixed lattice. r²SCAN found the structures, with the middle of a smooth cutoff at 330 eV in the searches and then at 540 eV. HSE06, DD-PBE0 and HISS are single points at those structures, at 510 eV. DD-PBE0 has 1/ε∞ = 0.307 of exact exchange, by the film's calculated ε∞, and HISS is a double range-separated hybrid. An even number of electrons was relaxed without spin, and then tested for a lower magnetic state in r²SCAN, but not in the hybrids. \"HSE06, relaxed\" has each structure converged again in HSE06. The search alone was at the k-point (½, ½, ½). A site is named by the metals about its O in the perfect film. A vacancy's site is the O's place that is left over when all O are matched to those by the least movement. The vacancy was relaxed at every O, and again with each near O halfway into it. Further starts came from a learned potential, which relaxed nine hard shakes at every O, and annealed the 16 lowest sites for 16 ps at up to 900 K. The neutral vacancy was relaxed at every O and about the lowest ionised forms, with metals drawn together, but had no anneal of its own, which may raise the level. A neutral form counts only if it keeps its electrons, though one that gives them to the conduction band may lie lower. A minimum or a hop wasn't kept if its atoms that move over 0.5 Å (16 or more, for a neutral form) form a chain across the cell, and so join their own images. A glass can relax for good when it's disturbed. So at low or limiting minima the defect was undone and the film relaxed, and any gain of over 0.05 eV was added back there, and at each minimum that is nearer to that film than to the first. That test can miss a gain, so a low site may still owe some of its depth to one. It can also find a gain that a form hadn't taken, which puts that form too high. A vacancy's O was put back in its own place and in other holes, 24 of them for the lowest sites. Hops between those minima were then tried in rounds, the likeliest to carry the flow first, by nudged elastic bands, and each saddle was converged and relaxed down both sides. It gets the lesser of their gains, and lies no lower than either. A converged elastic band also joins its own ends, at its top, and a low one that failed to was run longer, with twice the images. A band can step over a narrow saddle or a gain, or pass through a minimum or a hop that spans the cell, and so may join its ends too low. A minimum's chain across the cell was counted from the first film. But once the search had ended, up to two refused minima of charge +2 were tested further, if they lay over 0.05 eV under the lowest and had no chain as counted from a film that had relaxed for good. Each was kept if it stayed that low after more tests for a gain, and also after allowing for its change against plain vacancies in a cell four times as large. A gain that those tests found was also added back at any kept minimum that is nearer to its film than to every earlier one. The long-range barrier is the top of the lowest way that was found from a site to its own periodic image, over the cell's lowest site, without the zero-point energy. The diffusivity D is that of one defect in equilibrium on the whole periodic network, as the mean of three axes. The search aims at the lowest way in any direction, so D is often that of one channel, which repeats from cell to cell. Rates are from harmonic transition-state theory with quantum modes and no thermal expansion, times Skodje and Truhlar's tunnelling factor for a parabolic barrier. A prefactor is one saddle's rate divided by exp(−barrier/kT), so it includes the zero-point energy, which the barrier leaves out. Every method's rate has r²SCAN's prefactor, in which any other mode within 15 cm⁻¹ of zero counts as 15. The modes are the whole cell's, at the search's settings. A site's share of the time includes its vibrations' free energy, and a rate from the lowest site counts only for that site's share. Only the sites and saddles that matter most were converged at 540 eV, and have their own hybrids and modes. The rest keep the search's energies, moved as those moved on average, though a hybrid can reorder them by a few tenths of an eV. A linear fit of ours, of the hybrids' energies to interatomic distances, then picked any further minima of charge +2 that a hybrid might put under the lowest, and up to three of those were converged too. One was passed over if it lay in another relaxed film, or if its own or a neighbour's undoing showed a gain in r²SCAN, or by that fit one of over half its depth in a hybrid. No value is the fit's. It also picked saddles to converge, where their assumed heights made a hybrid's way across seem too low or too high. A step's free energy is never taken as lower than that of either end. Where unconverged minima more than halved D in that way, the weightiest were converged too. A missed hop would make D too low, and a missed deeper site too high. A real film also has rarer and deeper sites than one cell, and other defects that trap, so fewer defects should move more slowly there. A formation energy has the Fermi level at the same method's conduction edge, with the atoms at rest, counts O from ½O₂ and H from ½H₂, and has Kumagai and Oba's correction for a charge's images, as the mean over the cell's converged structures at that charge. The level is the Fermi level at which the lowest forms that were found at the two charges tie, wherever they lie in the cell. It's counted from that edge, so one in the gap is negative. D is the vacancy's, as the net flow of O that it carries, and not a tracer's. D at the edge is for the Fermi level at the conduction edge, if the ionised vacancy freely becomes the cell's lowest neutral one, which is assumed not to move. That one's hops would raise it, and a lower neutral form would lower it. It leaves out the charge +1, and the change in vibrations between those two. In, Ga and Zn count as bonded to O within 2.65, 2.35 and 2.5 Å, and to H within 2.45, 2.2 and 2.25. A bond to O is broken or made if it passes that by 0.15 Å on both sides.", "film's_making": "The film is modelled by 8 cubic, periodic and stoichiometric cells of 180 atoms, with no surface and no hydrogen of their own. A learned potential cooled each from a melt, at 10 K/ps from 1,900 to 700 K, at no pressure. r²SCAN relaxed the cells to zero pressure, though a cube keeps a shear stress of about 1 GPa, and aged them: it put a vacancy (neutral, and +2) or a proton at each O, or a hydride beside each metal atom, relaxed, undid that and relaxed again, and kept any form that was over 0.04 eV lower with no O–O or metal–metal bond. A wider search can still find lower ones. A sputtered or ALD film isn't made so, and its structure may differ.", "known_errors": "An ionised vacancy's change fills much of so small a cell, so one cell's figures are rough. In six cells of different compositions, r²SCAN's search went on with more starts at every O, about 65% more hops and a longer anneal at 1,000 K. That found a lower way across in three, by 0.10 to 0.32 eV, and moved the barrier by 0.13 eV (root mean square; 9%) and D at 300 °C by 0.9 of a decade. In 12 cells the lowest site and the two weightiest saddles were converged again in a cell eight times as large, in r²SCAN at the lower cutoff and with no new search. The heights of 19 saddles moved by 0.27 eV (root mean square; 19% of the mean barrier), and by up to 0.8, while 5 didn't converge. None of those cells was of lowered density. A minimum that is nearer to several relaxed films than to the first takes the greatest of their gains, which may be too much. At the search's own sites every method takes r²SCAN's gain, which the lowest has in about a third of the cells. Some of a site's depth in a hybrid may be a gain of the film's that r²SCAN lacks. The remaining tests were of single hops in such films. At the full cutoff and with opposite finite differences, 12 hops' r²SCAN prefactors moved by 0.08 of a decade (root mean square; 20%), but the harmonic approximation itself wasn't tested. At the same structures, 31 r²SCAN barriers differed in VASP by 0.05 eV (root mean square; 6%). Against the RPA at the same structures, 36 barriers of defects with H were on average 12% lower in r²SCAN, and 7 to 8% in HSE06 and DD-PBE0, while HISS's scattered by 12%. For 24 of bare vacancies, the root mean square difference was 5% in HSE06 and DD-PBE0, 10% in r²SCAN and 14% in HISS.", "lab_check": "We found no measured barrier or rate that is known to be this defect's, so these values are unchecked. Models of films' anneals and transistors' drift that were built on like calculations have missed their tests against measurements.", "cell": {"name": "cell 1", "atoms": "Ga72 O108", "side_Å": 12.95, "film's_density_g/cm³": 5.26, "defects_per_cm³": "5e+20"}, "search": "875 relaxations and 615 tried hops gave 533 minima and 321 saddles that were kept. Of those, 3 sites and 13 tops were converged at 540 eV and kept, which in r²SCAN at 300 °C have 99% of the defect's time and 87% of the resistance. The main ones are given.", "lowest_sites": [{"site": "O 87 (Ga3)", "film's_change": {"furthest_move": "Ga by 1.76 Å", "move_over_0.5_Å": "2 Ga and 4 O", "bonds_broken": "4 Ga–O", "bonds_made": "2 Ga–O"}, "over_the_lowest_eV": {"r²SCAN": 0.0, "HSE06": 0.0, "DD-PBE0": 0.0, "HISS": 0.06, "HSE06, relaxed": 0.0}, "share_of_the_defect's_time_in_r²SCAN": {"100 °C": "61%", "400 °C": "53%"}}, {"site": "O 87 (Ga3)", "film's_change": {"furthest_move": "Ga by 1.78 Å", "move_over_0.5_Å": "1 Ga and 2 O", "bonds_made": "1 Ga–O"}, "over_the_lowest_eV": {"r²SCAN": 0.02, "HSE06": 0.07, "DD-PBE0": 0.1, "HISS": 0.23, "HSE06, relaxed": 0.07}, "share_of_the_defect's_time_in_r²SCAN": {"100 °C": "36%", "400 °C": "32%"}}, {"site": "O 155 (Ga3)", "film's_change": {"furthest_move": "Ga by 1.40 Å", "move_over_0.5_Å": "2 Ga and 2 O", "bonds_broken": "4 Ga–O", "bonds_made": "2 Ga–O"}, "over_the_lowest_eV": {"r²SCAN": 0.1, "HSE06": 0.07, "DD-PBE0": 0.03, "HISS": 0.0, "HSE06, relaxed": 0.07}, "share_of_the_defect's_time_in_r²SCAN": {"100 °C": "3%", "400 °C": "12%"}}], "lowest_way_across_in_r²SCAN": {"steps": 12, "sites": "O 106 (Ga4), O 75 (Ga3), O 113 (Ga3), O 87 (Ga3), O 158 (Ga3), O 155 (Ga3), O 77 (Ga3), O 106 (Ga4)"}, "limiting_steps": [{"step": "the film rearranges about the defect", "top": "a saddle", "sites": ["Ga3", "Ga4"], "O_moves_Å": 0.66, "film's_change": {"furthest_move": "Ga by 0.94 Å", "move_over_0.5_Å": "1 Ga and 2 O", "bonds_broken": "1 Ga–O", "bonds_made": "1 Ga–O"}, "moving_O's_metals": "Ga at 2.00 Å (4 O), Ga at 2.03 Å (5 O), Ga at 2.24 Å (5 O)", "atoms_within_3.5_Å_of_the_moving_O_xyz": "O 0.00 0.00 0.00; Ga -1.03 1.38 -1.01; Ga -0.55 -1.68 1.00; Ga 1.92 1.05 0.50; Ga -0.76 -1.27 -1.96; O -0.44 0.51 -2.52; O -1.67 -1.98 -0.54; O 0.81 1.85 1.70; O 0.55 -1.00 2.44; Ga -0.04 0.72 2.85; O 2.16 1.90 -1.14; O -0.38 3.06 -0.98; O -2.24 -1.71 1.93; O 2.55 -2.29 0.06; O 0.72 -2.19 -2.55; O -2.90 1.29 -1.41", "imaginary_wavenumber_cm⁻¹": 103, "over_the_lowest_site_eV": {"HSE06": 2.09, "HISS": 2.34, "HSE06, relaxed": 2.1}, "share_of_the_network's_resistance_in_r²SCAN": {"100 °C": "39%", "400 °C": "26%"}}, {"step": "the film rearranges about the defect", "top": "a saddle", "sites": ["Ga3", "Ga4"], "O_moves_Å": 0.49, "film's_change": {"furthest_move": "Ga by 0.91 Å", "move_over_0.5_Å": "1 Ga", "bonds_broken": "1 Ga–O", "bonds_made": "2 Ga–O"}, "moving_O's_metals": "Ga at 1.90 Å (6 O), Ga at 1.98 Å (5 O), Ga at 2.30 Å (5 O), Ga at 2.34 Å (5 O)", "imaginary_wavenumber_cm⁻¹": 127, "share_of_the_network's_resistance_in_r²SCAN": {"100 °C": "31%", "400 °C": "16%"}}, {"step": "O moves into the vacancy", "top": "a saddle", "sites": ["Ga3", "Ga4"], "O_moves_Å": 2.95, "film's_change": {"furthest_move": "O by 2.95 Å", "move_over_0.5_Å": "6 O and 2 Ga", "bonds_broken": "6 Ga–O", "bonds_made": "5 Ga–O"}, "moving_O's_metals": "Ga at 1.75 Å (4 O), Ga at 1.80 Å (4 O)", "imaginary_wavenumber_cm⁻¹": 128, "over_the_lowest_site_eV": {"r²SCAN": 2.09, "DD-PBE0": 2.18, "HISS": 2.25}, "share_of_the_network's_resistance_in_r²SCAN": {"100 °C": "4%", "400 °C": "10%"}}, {"step": "O moves into the vacancy", "top": "a saddle", "sites": ["Ga3", "Ga4"], "O_moves_Å": 2.51, "film's_change": {"furthest_move": "O by 2.51 Å", "move_over_0.5_Å": "4 O and 3 Ga", "bonds_broken": "4 Ga–O", "bonds_made": "3 Ga–O"}, "moving_O's_metals": "Ga at 1.75 Å (4 O), Ga at 1.78 Å (4 O)", "atoms_within_3.5_Å_of_the_moving_O_xyz": "O 0.00 0.00 0.00; Ga 0.14 1.45 0.98; Ga -0.17 -1.74 0.37; O 0.06 -2.55 -1.24; O -1.98 -1.87 0.90; O 1.84 2.14 0.75; O -2.88 0.16 -1.00; O 0.15 1.34 2.83; O 2.37 -2.08 -0.11; Ga -1.80 0.68 -2.57; O -1.18 2.40 -1.81; O -1.04 2.93 0.96; O 3.30 0.36 -0.84; O 0.53 -3.04 1.51", "imaginary_wavenumber_cm⁻¹": 43, "over_the_lowest_site_eV": {"DD-PBE0": 1.93, "HISS": 1.94}, "share_of_the_network's_resistance_in_r²SCAN": {"100 °C": "9%", "400 °C": "7%"}, "sets_the_barrier_in": ["r²SCAN"], "notes": ["Here, a run in relaxed HSE06 failed."]}, {"step": "O moves into the vacancy", "top": "a saddle", "sites": ["Ga3", "Ga3"], "O_moves_Å": 2.12, "film's_change": {"furthest_move": "O by 2.12 Å", "move_over_0.5_Å": "2 O and 1 Ga", "bonds_broken": "2 Ga–O", "bonds_made": "4 Ga–O"}, "moving_O's_metals": "Ga at 1.87 Å (4 O), Ga at 1.96 Å (5 O), Ga at 2.09 Å (4 O)", "atoms_within_3.5_Å_of_the_moving_O_xyz": "O 0.00 0.00 0.00; Ga -1.15 -0.59 1.36; Ga 1.02 -1.67 -0.06; Ga 1.69 1.08 -0.58; O 1.38 -0.95 -1.94; O -0.14 -2.14 1.47; O 0.60 1.56 -2.02; O 2.41 -0.77 0.79; Ga -0.19 -0.25 -2.69; O -1.22 0.98 2.40; Ga 0.36 1.87 2.73; O -2.86 -1.18 1.39; O 2.19 2.65 0.52; O 0.79 -3.29 -0.87", "imaginary_wavenumber_cm⁻¹": 82, "over_the_lowest_site_eV": {"r²SCAN": 1.91}, "share_of_the_network's_resistance_in_r²SCAN": {"100 °C": "0%", "400 °C": "0%"}, "sets_the_barrier_in": ["HSE06", "DD-PBE0", "HISS", "HSE06, relaxed"]}], "its_range_across_methods": {"eV": 0.2, "percent_of_their_mean": 10}, "plainly_relaxed_vacancies_over_the_lowest_site_in_r²SCAN_eV": {"least": 0.02, "median": 1.64}, "level_(+2/0)_between_the_lowest_forms,_from_the_conduction_edge_eV": {"r²SCAN": -0.1, "HSE06": -0.3, "DD-PBE0": -0.79, "HISS": -0.54, "HSE06, relaxed": -0.32}, "notes": ["The defect was undone at 44 minima of charge +2, and gains of up to 0.09 eV were added back at 11 of all 533.", "At 1 of these sites and saddles the modes failed, or didn't suit a minimum or a saddle, so the others' stand in.", "At 1 of the converged sites and tops the run in relaxed HSE06 failed or moved away, so the HSE06 single point stands in, plus the others' mean change on relaxing."], "run_times": ["rough r²SCAN relaxations of a search, in our DFT code, 146 runs (180 atoms): 7 to 42 s each on one H200.", "rough r²SCAN searches for saddles, from guesses or nudged elastic bands, with their descents, in our DFT code, 198 runs (179 atoms): 26 to 132 s each on one H200.", "rough r²SCAN searches for saddles, from guesses or nudged elastic bands, with their descents, in our DFT code, 7 runs (179 atoms): 34 to 73 s each on one H100.", "rough r²SCAN relaxations of a search, in our DFT code, 3 runs (180 atoms): 19 to 21 s each on one H100.", "rough r²SCAN relaxations of a search, in our DFT code, 6 runs (180 atoms): 207 to 407 s each on 8 vCPUs (AMD EPYC).", "r²SCAN relaxation and single point, in our DFT code, 3 runs (179 atoms): 11 to 14 s each on one H200.", "single points in HSE06, DD-PBE0, HISS, with the search for lower states, in our DFT code, 15 runs (179 atoms): 34 to 58 s each on one H200.", "HSE06 relaxation and single point, in our DFT code, 3 runs (179 atoms): 17 to 23 s each on one H200.", "the whole cell's rough r²SCAN force constants, by finite differences, in our DFT code, 15 runs (179 atoms): 115 to 145 s each on one H200.", "r²SCAN saddle search and single point, in our DFT code, 12 runs (179 atoms): 12 to 21 s each on one H200.", "HSE06 saddle search and single point, in our DFT code, 11 runs (179 atoms): 23 to 36 s each on one H200.", "the molecule O₂ in each method, in our DFT code (2 atoms): 46 s on one H200.", "r²SCAN saddle search and single point, in our DFT code (179 atoms): 237 s on 8 vCPUs (AMD EPYC).", "single points in HSE06, DD-PBE0, HISS, with the search for lower states, in our DFT code (179 atoms): 43 s on one H100.", "HSE06 saddle search and single point, in our DFT code (179 atoms): 30 s on one H100.", "the whole cell's rough r²SCAN force constants, by finite differences, in our DFT code (179 atoms): 129 s on one H100."]}